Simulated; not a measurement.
{"series": "Ordered monolayers: R–SH → RS* + ½ H₂; bare Ta(110); 2.61 molecules per nm²", "what_changes": "the tail", "about": "These values are gathered from the members' own records, and the series may have further members that aren't given here. A pair of members is compared in the methods that have both. The methods disagree on it if two put it in opposite orders, each by more than any stated margin, and it's otherwise too close to tell if one is within that margin. Signs are counted likewise. A percentage is null where the mean size is within the margin. Agreement between methods doesn't show that they're right.", "quantities": [{"quantity": "the energy of the equation, per molecule, in eV", "methods_and_checks": ["Plane-wave PAW DFT in VASP 6.6.1, at 0 K with no vibrations. rev-vdW-DF2 relaxed the structures, and r²SCAN+rVV10, optB88-vdW and BEEF-vdW are single points on those. These calculations missed our marks against measured monolayers, as their changes of work function are off by 69 to 87%, mostly too negative, and their energies are unchecked. A second, harder search of 55 random layers found a packing over 0.1 eV lower for 3 of them, by up to 0.3 eV (16%). It moved their changes of work function, which depend strongly on the packing, by about 0.14 eV (12%) on average, and by up to 1.6 eV."], "members": [{"member": "R = 1H,1H,2H,2H-perfluorohexyl", "rev-vdW-DF2": -3.32, "r²SCAN+rVV10": -3.74, "optB88-vdW": -3.47, "BEEF-vdW": -3.06}, {"member": "R = 1H,1H,2H,2H-perfluorodecyl", "rev-vdW-DF2": -3.45, "r²SCAN+rVV10": -4.01, "optB88-vdW": -3.83, "BEEF-vdW": -3.25}], "agreement": {"margin": 0.1, "all methods": {"on_each_member's_sign": {"agree": 2, "disagree": 0}, "on_each_pair's_order": {"agree": 1, "disagree": 0}}, "r²SCAN+rVV10 against rev-vdW-DF2": {"on_each_member's_sign": {"agree": 2, "disagree": 0}, "on_each_pair's_order": {"agree": 1, "disagree": 0}, "mean_difference": -0.49, "mean_absolute_difference_as_percent_of_the_mean_size": 14.5, "mean_absolute_difference_in_changes_between_members_as_percent_of_their_mean_size": 107.7}, "optB88-vdW against rev-vdW-DF2": {"on_each_member's_sign": {"agree": 2, "disagree": 0}, "on_each_pair's_order": {"agree": 1, "disagree": 0}, "mean_difference": -0.265, "mean_absolute_difference_as_percent_of_the_mean_size": 7.8, "mean_absolute_difference_in_changes_between_members_as_percent_of_their_mean_size": 176.9}, "BEEF-vdW against rev-vdW-DF2": {"on_each_member's_sign": {"agree": 2, "disagree": 0}, "on_each_pair's_order": {"agree": 1, "disagree": 0}, "mean_difference": 0.23, "mean_absolute_difference_as_percent_of_the_mean_size": 6.8, "mean_absolute_difference_in_changes_between_members_as_percent_of_their_mean_size": 46.2}}}, {"quantity": "the change of work function, in eV", "methods_and_checks": ["Plane-wave PAW DFT in VASP 6.6.1, at 0 K with no vibrations. rev-vdW-DF2 relaxed the structures, and r²SCAN+rVV10, optB88-vdW and BEEF-vdW are single points on those. These calculations missed our marks against measured monolayers, as their changes of work function are off by 69 to 87%, mostly too negative, and their energies are unchecked. A second, harder search of 55 random layers found a packing over 0.1 eV lower for 3 of them, by up to 0.3 eV (16%). It moved their changes of work function, which depend strongly on the packing, by about 0.14 eV (12%) on average, and by up to 1.6 eV."], "members": [{"member": "R = 1H,1H,2H,2H-perfluorohexyl", "rev-vdW-DF2": -0.96, "r²SCAN+rVV10": -1.08, "optB88-vdW": -0.93, "BEEF-vdW": -0.88}, {"member": "R = 1H,1H,2H,2H-perfluorodecyl", "rev-vdW-DF2": -0.76, "r²SCAN+rVV10": -0.88, "optB88-vdW": -0.74, "BEEF-vdW": -0.69}], "agreement": {"margin": 0.3, "all methods": {"on_each_member's_sign": {"agree": 2, "disagree": 0}, "on_each_pair's_order": {"agree": 0, "disagree": 0, "too_close_to_tell": 1}}, "r²SCAN+rVV10 against rev-vdW-DF2": {"on_each_member's_sign": {"agree": 2, "disagree": 0}, "on_each_pair's_order": {"agree": 0, "disagree": 0, "too_close_to_tell": 1}, "mean_difference": -0.12, "mean_absolute_difference_as_percent_of_the_mean_size": 14.0, "mean_absolute_difference_in_changes_between_members_as_percent_of_their_mean_size": null}, "optB88-vdW against rev-vdW-DF2": {"on_each_member's_sign": {"agree": 2, "disagree": 0}, "on_each_pair's_order": {"agree": 0, "disagree": 0, "too_close_to_tell": 1}, "mean_difference": 0.025, "mean_absolute_difference_as_percent_of_the_mean_size": 2.9, "mean_absolute_difference_in_changes_between_members_as_percent_of_their_mean_size": null}, "BEEF-vdW against rev-vdW-DF2": {"on_each_member's_sign": {"agree": 2, "disagree": 0}, "on_each_pair's_order": {"agree": 0, "disagree": 0, "too_close_to_tell": 1}, "mean_difference": 0.075, "mean_absolute_difference_as_percent_of_the_mean_size": 8.7, "mean_absolute_difference_in_changes_between_members_as_percent_of_their_mean_size": null}}}]}